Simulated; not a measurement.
{"film": "amorphous In–Ga–Zn oxide (In:Ga:Zn = 2:3:1)", "defect": "one added O", "series": "Added O atoms in amorphous In–Ga–Zn oxide (In:Ga:Zn = 2:3:1), from site to site", "method": "Plane-wave PAW DFT in our DFT code, at the one k-point (¼, ¼, ¼) and at the film's own fixed lattice. r²SCAN found the structures, with the middle of a smooth cutoff at 330 eV in the searches and then at 540 eV. HSE06, DD-PBE0 and HISS are single points at those structures, at 510 eV. DD-PBE0 has 1/ε∞ = 0.282 of exact exchange, by the film's calculated ε∞, and HISS is a double range-separated hybrid. An even number of electrons was relaxed without spin, and then tested for a lower magnetic state in r²SCAN, but in the hybrids only at a peroxide's saddles with a narrow gap. \"HSE06, relaxed\" is no single point, but has each structure converged again in HSE06. At each charge DFT relaxed starting structures about the site. Where a first round of those gave a form of the wanted sort, with an even number of electrons, a learned potential proposed more. The lowest form of that sort was taken, which needn't be the lowest in the cell. Where hops were searched, it then settled, step by step, into any lower minimum that it reaches with its charge kept, either over less than 0.2 eV or, if that minimum is no hop away, by a way no higher than its lowest hop. The film wasn't annealed about it. At −2 the added O is an oxide ion like the rest, and is taken to be the one that is left over when all O are matched to the perfect film's sites by the least movement. At 0 two O are bonded, as a peroxide. The first starts lay within about 3.5 Å of the chosen O, and were followed wherever they relaxed to. The charge −1, which has one hole within 4.2 Å of the added O, was searched from their forms. A single hole counts as trapped if two atoms have at least 0.45 of its spin in r²SCAN, by Hirshfeld's moments. r²SCAN tends to spread a hole, and to distort the film too little about it. It may find none where a hybrid would, and the hybrids' single points may bind one too weakly. That, or a missed form, would make the correlation energy U too low. So a hole was also relaxed in HSE06 directly, with the metals pushed back from one O near the defect, and the spin set there. It began from r²SCAN's lowest minimum, or from the form with no hole, and r²SCAN's starts may include its result. In \"HSE06, relaxed\", levels and comparisons between sites take the lower of the two forms, unless that hole went over 4.2 Å away. Where it's over 0.1 eV the lower, those comparisons leave out the other methods' values that involve this charge, as a film's means always do. They leave out those values in every method where HSE06's hole didn't stay at the defect, and r²SCAN's lies over 0.2 eV above one that spread or went elsewhere. A hop moves the defect by over 1.5 Å, or changes which anions are bonded to each other. It keeps its charge all the way, and in r²SCAN has a barrier back of at least 0.15 eV. Ways on which the charge leaves for a band weren't aimed at, and don't count. An oxide ion often moves by pushing on the next, so any O within 3 Å of it may make that move. But where the spare's own place moves no more than 1.5 Å, it's called a rearrangement, and isn't ranked among the ion's hops. A peroxide's paths were searched without spin, so a lower one on which its two holes part would be missed. A hop's barrier is r²SCAN's highest saddle over the start, with no zero-point energy or correction for images. Where it has several, those within 0.1 eV of that one were tested too, and some lower ones, as where its prefactor is large. So was every saddle at which a peroxide's bond is over 1.6 Å long, or shared with a third O, as the hybrids raise those. Its rate adds the waiting time over any of them that lengthens the wait by a quarter or more in some method. An untested one may still be the slowest. A rate is along that one way, and counts no time in any minimum but the start. A hop's end may fall further. A single hop may be undone, so these aren't the activation energies of diffusion. Climbing-image nudged elastic bands (NEBs) ran towards the likeliest neighbouring minima. A saddle was sought at each hump, and any that converged was relaxed down both sides, until saddles, or NEBs with no hump, joined the two ends, or a few rounds had run. The lowest hops found are given, with each sort of end in turn. Rates are from harmonic transition-state theory with quantum modes and no thermal expansion, times Skodje and Truhlar's tunnelling factor for a parabolic barrier. A prefactor is one saddle's rate divided by exp(−barrier/kT), so it includes the zero-point energy, which the barrier leaves out. Every method's rate has r²SCAN's prefactor, in which any other mode within 15 cm⁻¹ of zero counts as 15. The modes are the whole cell's, at the lower cutoff. Structures and charges are r²SCAN's. A way that was still unjoined after a few rounds of NEBs was dropped, unless those put it under every joined hop, in which case more were run. In, Ga and Zn count as bonded to O, F or N within 2.65, 2.35 and 2.5 Å, and to Cl within 0.35 more. Two anions are bonded within 2.1 Å, or 2.3 with Cl. A metal's count of O leaves out an added O₂. Its bond to O is broken or made if it passes that length by 0.15 Å on both sides.", "film's_making": "The film is modelled by 8 cubic, periodic and stoichiometric cells of 174 atoms, with no surface and no hydrogen of their own. A learned potential cooled each from a melt, at 10 K/ps from 1,900 to 700 K, at no pressure. r²SCAN relaxed the cells to zero pressure, though a cube keeps a shear stress of about 1 GPa, and aged them: it put a vacancy (neutral, and +2) or a proton at each O, or a hydride beside each metal atom, relaxed, undid that and relaxed again, and kept any form that was over 0.04 eV lower with no O–O or metal–metal bond. A wider search can still find lower ones. A sputtered or ALD film isn't made so, and its structure may differ.", "known_errors": "At 14 sites of seven such defects in two compositions, r²SCAN's search was repeated with about twice the starts and paths. Two, of F and Cl in an O's place, found lower starts and hadn't ended. Of the others' 14 lowest barriers, eight stayed within 0.05 eV, and six fell, by 3 to 23%, so a lower hop is often missed. Converged again in cells four times as large, in r²SCAN at the lower cutoff, 13 barriers moved by 0.06 eV (root mean square; 4% of their mean), and one of them by about 20%. Another, which moves 26 atoms, didn't converge there. At the same structures, 94 r²SCAN barriers, none of them O₂'s, differed in VASP by 0.05 eV (root mean square; 4% of their mean), and the oxide ion's by 9%. Against the RPA at the same structures, 131 barriers of F, Cl, N₂ and the oxide ion differed by 8% in r²SCAN, 4% in HSE06, 5% in DD-PBE0 and 14% in HISS (root mean squares, over their mean of 1.3 eV). But 31 of a peroxide were on average 5% under the RPA's in r²SCAN, and 28% over it in HSE06, 33% in DD-PBE0 and 55% in HISS. These defects' prefactors weren't tested, and nor was the harmonic approximation.", "lab_check": "We know of no measured barrier or rate that is surely this defect's, so these values are unchecked.", "cell": {"atoms": "In24 Ga36 Zn12 O102", "side_Å": 13.13, "film's_density_g/cm³": 5.81}, "site": "cell 6, site 103, an O that was chosen at random, apart from its cell's others", "charges": [{"charge": "−2", "start": {"it_is": "an oxide ion", "its_anions": [{"atom": "O", "its_metals_(and_how_many_O_each_has)": "Ga at 1.84 Å (4 O), Ga at 2.00 Å (5 O), In at 2.06 Å (6 O), Zn at 2.14 Å (5 O)", "Bader_charge_e": -1.31}]}, "other_charges'_lowest_forms,_with_electrons_at_the_conduction_edge": {"0": {"away_Å": 2.4, "over_this_start,_with_that_move_but_no_barrier_eV": {"r²SCAN": 2.02, "HSE06": 2.34, "DD-PBE0": 3.22, "HISS": 3.2, "HSE06, relaxed": 2.4}}, "−1": {"away_Å": 0.7, "over_this_start,_with_that_move_but_no_barrier_eV": {"r²SCAN": 1.37, "HSE06": 1.78, "DD-PBE0": 2.26, "HISS": 2.41, "HSE06, relaxed": 1.81}}}, "search": "22 relaxations at neighbouring places, 24 NEBs and 23 saddles, some of which may be the same", "hops": [{"hop": "the spare oxide ion moves on", "the_spare's_place_moves,_whichever_O_takes_it,_by_Å": 3.93, "saddles_on_the_way": 2, "film's_change": {"furthest_move": "O by 2.81 Å", "move_over_0.5_Å": "4 O, 1 Ga and 2 Zn", "bonds_broken": "2 In–O, 4 Ga–O and 2 Zn–O", "bonds_made": "1 In–O, 4 Ga–O and 2 Zn–O"}, "saddle": {"its_unstable_mode_moves_most": "O", "moving_O's_metals": "Ga at 1.79 Å (4 O), Zn at 1.97 Å (5 O), In at 2.20 Å (6 O)", "atoms_within_3.5_Å_of_the_moving_O_xyz": "O 0.00 0.00 0.00; Ga 1.30 1.21 0.23; Zn -0.81 -1.61 0.79; In 0.07 -0.38 -2.17; O -0.28 -2.21 -1.28; O 1.33 1.63 -1.57; O -0.52 -0.71 2.55; In -2.49 1.03 -0.31; O -2.49 -1.12 -0.11; O -1.44 1.02 -2.17; O 2.59 0.40 1.33; O -1.81 2.04 1.41; O 1.01 2.68 1.22; Ga -1.10 1.09 2.79; Zn 1.47 -0.50 2.84", "imaginary_wavenumber_cm⁻¹": 88}, "end": {"it_is": "an oxide ion", "its_anions": [{"atom": "O", "its_metals_(and_how_many_O_each_has)": "Ga at 1.88 Å (5 O), Zn at 1.99 Å (4 O), Ga at 2.01 Å (5 O), Zn at 2.01 Å (5 O)", "Bader_charge_e": -1.32}]}, "end_over_the_start_eV": {"r²SCAN": 0.54, "HSE06": 0.39, "DD-PBE0": 0.36, "HISS": 0.21, "HSE06, relaxed": 0.4}, "barrier_eV": {"r²SCAN": 1.05, "HSE06": 0.94, "DD-PBE0": 0.93, "HISS": 0.86, "HSE06, relaxed": 0.95}, "barrier's_range_across_methods": {"eV": 0.19, "percent_of_their_mean": 20}, "zero-point_change_eV": 0.05, "rates": {"100 °C": {"prefactor_THz": 0.2, "log10_of_the_rate_per_second": {"r²SCAN": -2.9, "HSE06": -1.5, "DD-PBE0": -1.3, "HISS": -0.3, "HSE06, relaxed": -1.5}, "range_in_decades": 2.6}, "250 °C": {"prefactor_THz": 0.26, "log10_of_the_rate_per_second": {"r²SCAN": 1.3, "HSE06": 2.3, "DD-PBE0": 2.5, "HISS": 3.2, "HSE06, relaxed": 2.3}, "range_in_decades": 1.9}, "400 °C": {"prefactor_THz": 0.3, "log10_of_the_rate_per_second": {"r²SCAN": 3.6, "HSE06": 4.4, "DD-PBE0": 4.5, "HISS": 5.1, "HSE06, relaxed": 4.4}, "range_in_decades": 1.4}}}, {"hop": "the spare oxide ion moves on", "the_spare's_place_moves,_whichever_O_takes_it,_by_Å": 4.23, "saddles_on_the_way": 1, "film's_change": {"furthest_move": "O by 1.65 Å", "move_over_0.5_Å": "3 O and 1 Ga", "bonds_broken": "2 In–O and 2 Ga–O", "bonds_made": "1 Ga–O and 1 Zn–O"}, "saddle": {"its_unstable_mode_moves_most": "O", "moving_O's_metals": "Ga at 1.87 Å (4 O), In at 2.08 Å (5 O)", "atoms_within_3.5_Å_of_the_moving_O_xyz": "O 0.00 0.00 0.00; Ga -0.94 1.20 1.09; In 0.81 -1.20 1.49; Ga 2.15 1.00 -0.97; O 0.17 0.60 2.59; O -1.60 2.12 -0.36; O 2.62 0.70 0.79; O 0.90 1.81 -2.11; O -2.57 -1.49 0.34; O 0.48 -1.08 -2.83; O 0.06 -3.04 0.59; In -2.73 -0.56 -1.41; Ga -0.09 0.63 -3.16; O 2.95 -0.53 -1.68; In 1.85 1.98 2.19", "imaginary_wavenumber_cm⁻¹": 120}, "end": {"it_is": "an oxide ion", "its_anions": [{"atom": "O", "its_metals_(and_how_many_O_each_has)": "Ga at 1.94 Å (4 O), Ga at 2.01 Å (5 O), In at 2.11 Å (5 O)", "Bader_charge_e": -1.27}]}, "end_over_the_start_eV": {"r²SCAN": 1.17, "HSE06": 1.15, "DD-PBE0": 1.18, "HISS": 1.28, "HSE06, relaxed": 1.14}, "barrier_eV": {"r²SCAN": 1.33, "HSE06": 1.32, "DD-PBE0": 1.34, "HISS": 1.41, "HSE06, relaxed": 1.3}, "barrier's_range_across_methods": {"eV": 0.11, "percent_of_their_mean": 8}, "zero-point_change_eV": -0.02, "rates": {"100 °C": {"prefactor_THz": 26.0, "log10_of_the_rate_per_second": {"r²SCAN": -4.6, "HSE06": -4.4, "DD-PBE0": -4.7, "HISS": -5.7, "HSE06, relaxed": -4.2}, "range_in_decades": 1.5}, "250 °C": {"prefactor_THz": 27.0, "log10_of_the_rate_per_second": {"r²SCAN": 0.6, "HSE06": 0.7, "DD-PBE0": 0.5, "HISS": -0.2, "HSE06, relaxed": 0.9}, "range_in_decades": 1.1}, "400 °C": {"prefactor_THz": 27.0, "log10_of_the_rate_per_second": {"r²SCAN": 3.5, "HSE06": 3.6, "DD-PBE0": 3.4, "HISS": 2.9, "HSE06, relaxed": 3.7}, "range_in_decades": 0.8}}}], "barriers_of_the_other_hops_that_were_found,_in_r²SCAN_at_the_lower_cutoff_eV": [1.48, 1.58, 2.43]}, {"charge": "0", "start": {"it_is": "a peroxide ion", "bonds": ["O–O at 1.452 Å"], "its_anions": [{"atom": "O", "its_metals_(and_how_many_O_each_has)": "Ga at 1.95 Å (5 O), In at 2.11 Å (7 O)", "Bader_charge_e": -0.7}, {"atom": "O", "its_metals_(and_how_many_O_each_has)": "Ga at 2.09 Å (5 O), In at 2.17 Å (5 O), In at 2.27 Å (6 O)", "Bader_charge_e": -0.72}]}, "other_charges'_lowest_forms,_with_electrons_at_the_conduction_edge": {"−1": {"away_Å": 1.7, "over_this_start,_with_that_move_but_no_barrier_eV": {"r²SCAN": -0.65, "HSE06": -0.56, "DD-PBE0": -0.96, "HISS": -0.79, "HSE06, relaxed": -0.59}}, "−2": {"away_Å": 2.4, "over_this_start,_with_that_move_but_no_barrier_eV": {"r²SCAN": -2.02, "HSE06": -2.34, "DD-PBE0": -3.22, "HISS": -3.2, "HSE06, relaxed": -2.4}}}, "search": "36 relaxations at neighbouring places, 18 NEBs and 23 saddles, some of which may be the same", "hops": [{"hop": "the O–O bond passes to another pair of O", "saddles_on_the_way": 1, "film's_change": {"furthest_move": "O by 1.26 Å", "move_over_0.5_Å": "2 O", "bonds_broken": "1 In–O and 1 Ga–O"}, "saddle": {"its_unstable_mode_moves_most": "O", "bonds": ["O–O at 1.829 Å", "O–O at 2.048 Å"], "its_anions": [{"atom": "O", "its_metals_(and_how_many_O_each_has)": "Ga at 1.89 Å (5 O), In at 2.06 Å (7 O)", "Bader_charge_e": -0.7}, {"atom": "O", "its_metals_(and_how_many_O_each_has)": "Ga at 2.09 Å (5 O), Ga at 2.13 Å (5 O), In at 2.35 Å (6 O), In at 2.51 Å (7 O)", "Bader_charge_e": -0.96}, {"atom": "O", "its_metals_(and_how_many_O_each_has)": "Ga at 1.96 Å (5 O), In at 2.09 Å (5 O), In at 2.15 Å (6 O)", "Bader_charge_e": -1.11}], "moving_O's_metals": "Ga at 1.89 Å (5 O), In at 2.06 Å (7 O)", "atoms_within_3.5_Å_of_the_moving_O_xyz": "O 0.00 0.00 0.00; O 0.39 0.87 1.56; Ga 0.15 -1.21 1.45; O -0.52 -1.08 -1.66; In -1.09 1.72 -0.27; O 1.99 -1.25 1.55; O -0.56 -2.76 0.65; In 1.47 -1.15 -2.31; O 2.37 0.69 -1.80; O -0.14 2.30 -2.07; O -2.80 0.56 -1.26; O -2.73 1.13 1.43; Ga -0.68 -2.98 -1.20; O -1.19 -1.43 2.80", "imaginary_wavenumber_cm⁻¹": 292}, "end": {"it_is": "a peroxide ion", "bonds": ["O–O at 1.470 Å"], "its_anions": [{"atom": "O", "its_metals_(and_how_many_O_each_has)": "Ga at 1.89 Å (4 O), In at 2.07 Å (6 O)", "Bader_charge_e": -0.71}, {"atom": "O", "its_metals_(and_how_many_O_each_has)": "Ga at 1.97 Å (5 O), In at 2.17 Å (6 O)", "Bader_charge_e": -0.71}]}, "end_over_the_start_eV": {"r²SCAN": 0.56, "HSE06": 0.53, "DD-PBE0": 0.53, "HISS": 0.51, "HSE06, relaxed": 0.52}, "barrier_eV": {"r²SCAN": 1.0, "HSE06": 1.38, "DD-PBE0": 1.46, "HISS": 1.71, "HSE06, relaxed": 1.4}, "barrier's_range_across_methods": {"eV": 0.71, "percent_of_their_mean": 51}, "zero-point_change_eV": -0.04, "rates": {"100 °C": {"prefactor_THz": 13.0, "log10_of_the_rate_per_second": {"r²SCAN": -0.4, "HSE06": -5.5, "DD-PBE0": -6.6, "HISS": -9.9, "HSE06, relaxed": -5.8}, "range_in_decades": 9.5}, "250 °C": {"prefactor_THz": 11.0, "log10_of_the_rate_per_second": {"r²SCAN": 3.4, "HSE06": -0.2, "DD-PBE0": -1.0, "HISS": -3.4, "HSE06, relaxed": -0.4}, "range_in_decades": 6.8}, "400 °C": {"prefactor_THz": 11.0, "log10_of_the_rate_per_second": {"r²SCAN": 5.5, "HSE06": 2.7, "DD-PBE0": 2.1, "HISS": 0.3, "HSE06, relaxed": 2.6}, "range_in_decades": 5.3}}}], "barriers_of_the_other_hops_that_were_found,_in_r²SCAN_at_the_lower_cutoff_eV": [1.47, 1.73, 1.78, 1.8, 1.81], "notes": ["In r²SCAN, HSE06, DD-PBE0, HISS and relaxed HSE06, another charge's lowest form lies under the top of every hop that was found, so it may sooner change its charge in a film that has free electrons. Doing so in place may take more."]}], "note_on_the_runs": "A run of rough relaxations has up to four, with the time of all and the steps of the longest.", "run_times": ["rough r²SCAN relaxations of a search, in our DFT code, 15 runs (175 atoms): 342 to 1,350 s each on 4 vCPUs (AMD EPYC, Intel Xeon).", "rough r²SCAN bands, with their saddles and descents, in our DFT code, 42 runs (175 atoms): 198 to 4,560 s each on 4 vCPUs (AMD EPYC, AMD EPYC 9755, Intel Xeon).", "r²SCAN saddle search and single point, in our DFT code, 3 runs (175 atoms): 440 to 678 s each on 8 vCPUs (Intel Xeon).", "single points in HSE06, DD-PBE0, HISS, with the search for lower states, in our DFT code, 6 runs (175 atoms): 42 to 71 s each on one H100.", "HSE06 saddle search and single point, in our DFT code, 3 runs (175 atoms): 30 to 44 s each on one H100.", "r²SCAN relaxation and single point, in our DFT code, 3 runs (175 atoms): 260 to 567 s each on 8 vCPUs (AMD EPYC 9755, Intel Xeon).", "HSE06 relaxation and single point, in our DFT code, 3 runs (175 atoms): 23 to 26 s each on one H100.", "the whole cell's rough r²SCAN force constants, by finite differences, in our DFT code, 5 runs (175 atoms): 205 to 255 s each on one H100."]}